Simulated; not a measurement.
{"series": "Ge at the grain boundaries of Ru (hcp)", "what_changes": "the boundary", "about": "These values are gathered from the members' own records, and the series may have further members that aren't given here. A pair of members is compared in the methods that have both. The methods disagree on it if two put it in opposite orders, each by more than any stated margin, and it's otherwise too close to tell if one is within that margin. Signs are counted likewise. A percentage is null where the mean size is within the margin. Agreement between methods doesn't show that they're right.", "quantities": [{"quantity": "segregation energy, in eV: the guest's lowest form at the boundary less its lowest in the bulk, so negative where it's bound", "methods_and_checks": ["r²SCAN relaxations, from a learned potential's search, with the other methods as single points on those structures, scaled to their own lattices. They're at 0 K, with one guest in a small periodic cell. In our tests on 14 cases in metals, twice the area moved the lowest segregation energy by 0.04 eV on average (6% of the mean size, and at most 0.20 eV), and the change in the work of separation by 0.05 eV on average (5% of the mean size, and at most 0.39 eV). Harder searches on other potentials found a form over 0.05 eV lower, in the bulk or at the boundary, in none of 40 random cases, and on the faces in 1 of 40. This sort missed its lab check, of segregation energies in metals. Differences between guests' enthalpies in one metal were off by 0.43 eV, or 139% of their measured size. The median of three of our higher-energy boundaries stood for a polycrystal. Ours is the lowest site's energy at 0 K, while a measurement is made hot, and averages over many sites."], "members": [{"member": "Σ13 (31-40)[0001] symmetric tilt boundary", "r²SCAN": -1.3, "PBEsol": -1.32, "RPBE": -1.19}, {"member": "(10-11)[1-210] symmetric tilt boundary", "r²SCAN": -0.71, "PBEsol": -0.71, "RPBE": -0.64}, {"member": "(11-22)[1-100] symmetric tilt boundary", "r²SCAN": -0.36, "PBEsol": -0.38, "RPBE": -0.34}, {"member": "(10-13)[1-210] symmetric tilt boundary", "r²SCAN": -0.77, "PBEsol": -0.79, "RPBE": -0.71}, {"member": "(10-12)[1-210] symmetric tilt boundary", "r²SCAN": -0.83, "PBEsol": -0.84, "RPBE": -0.75}, {"member": "(11-21)[1-100] symmetric tilt boundary", "r²SCAN": -0.72, "PBEsol": -0.73, "RPBE": -0.67}, {"member": "(20-21)[1-210] symmetric tilt boundary", "r²SCAN": -0.63, "PBEsol": -0.66, "RPBE": -0.59}, {"member": "Σ7 (0001) twist boundary", "r²SCAN": -0.71, "PBEsol": -0.72, "RPBE": -0.67}, {"member": "Σ7 (21-30)[0001] symmetric tilt boundary", "r²SCAN": -1.22, "PBEsol": -1.27, "RPBE": -1.13}, {"member": "(11-23)[1-100] symmetric tilt boundary", "r²SCAN": -1.06, "PBEsol": -1.1, "RPBE": -1.0}, {"member": "(21-31) twin boundary", "r²SCAN": -1.05, "PBEsol": -1.08, "RPBE": -0.98}, {"member": "(11-24)[1-100] symmetric tilt boundary", "r²SCAN": -1.04, "PBEsol": -1.08, "RPBE": -0.98}], "agreement": {"margin": 0.05, "all methods": {"on_each_member's_sign": {"agree": 12, "disagree": 0}, "on_each_pair's_order": {"agree": 55, "disagree": 0, "too_close_to_tell": 11}}, "PBEsol against r²SCAN": {"on_each_member's_sign": {"agree": 12, "disagree": 0}, "on_each_pair's_order": {"agree": 56, "disagree": 0, "too_close_to_tell": 10}, "mean_difference": -0.0233, "mean_absolute_difference_as_percent_of_the_mean_size": 2.7, "mean_absolute_difference_in_changes_between_members_as_percent_of_their_mean_size": 5.6}, "RPBE against r²SCAN": {"on_each_member's_sign": {"agree": 12, "disagree": 0}, "on_each_pair's_order": {"agree": 56, "disagree": 0, "too_close_to_tell": 10}, "mean_difference": 0.0625, "mean_absolute_difference_as_percent_of_the_mean_size": 7.2, "mean_absolute_difference_in_changes_between_members_as_percent_of_their_mean_size": 8.9}}}, {"quantity": "change in the ideal work of separation, in eV for each guest, when the boundary is parted into two free faces, with the guest in its lowest form on or just under either face", "methods_and_checks": ["r²SCAN relaxations, from a learned potential's search, with the other methods as single points on those structures, scaled to their own lattices. They're at 0 K, with one guest in a small periodic cell. In our tests on 14 cases in metals, twice the area moved the lowest segregation energy by 0.04 eV on average (6% of the mean size, and at most 0.20 eV), and the change in the work of separation by 0.05 eV on average (5% of the mean size, and at most 0.39 eV). Harder searches on other potentials found a form over 0.05 eV lower, in the bulk or at the boundary, in none of 40 random cases, and on the faces in 1 of 40. This sort passed its lab check, of the sign of a guest's effect on cohesion in metals. Most of those measurements are loose, and the size of the change is unchecked."], "members": [{"member": "Σ13 (31-40)[0001] symmetric tilt boundary", "note": "In r²SCAN and RPBE, on the faces, the cell without the guest is magnetic, which may be an artefact.", "r²SCAN": -1.13, "PBEsol": -1.18, "RPBE": -1.04}, {"member": "(10-11)[1-210] symmetric tilt boundary", "r²SCAN": -1.39, "PBEsol": -1.34, "RPBE": -1.31}, {"member": "(11-22)[1-100] symmetric tilt boundary", "note": "In r²SCAN, on the faces, the cell without the guest is magnetic, which may be an artefact.", "r²SCAN": -1.87, "PBEsol": -1.87, "RPBE": -1.71}, {"member": "(10-13)[1-210] symmetric tilt boundary", "note": "In r²SCAN, on the faces, the cell without the guest is magnetic, which may be an artefact.", "r²SCAN": -1.49, "PBEsol": -1.48, "RPBE": -1.39}, {"member": "(10-12)[1-210] symmetric tilt boundary", "r²SCAN": -1.49, "PBEsol": -1.48, "RPBE": -1.39}, {"member": "(11-21)[1-100] symmetric tilt boundary", "note": "In r²SCAN, on the faces, the cell without the guest is magnetic, which may be an artefact.", "r²SCAN": -1.83, "PBEsol": -1.87, "RPBE": -1.7}, {"member": "(20-21)[1-210] symmetric tilt boundary", "note": "In r²SCAN, on the faces, the cell without the guest is magnetic, which may be an artefact.", "r²SCAN": -1.43, "PBEsol": -1.42, "RPBE": -1.3}, {"member": "Σ7 (0001) twist boundary", "r²SCAN": -1.01, "PBEsol": -1.0, "RPBE": -0.92}, {"member": "Σ7 (21-30)[0001] symmetric tilt boundary", "note": "In r²SCAN, PBEsol and RPBE, on the faces, the cell without the guest is magnetic, which may be an artefact.", "r²SCAN": -1.18, "PBEsol": -1.29, "RPBE": -1.16}, {"member": "(11-23)[1-100] symmetric tilt boundary", "note": "In r²SCAN, on the faces, the cell without the guest is magnetic, which may be an artefact.", "r²SCAN": -1.45, "PBEsol": -1.43, "RPBE": -1.3}, {"member": "(21-31) twin boundary", "note": "In r²SCAN, on the faces, the cell without the guest is magnetic, which may be an artefact.", "r²SCAN": -1.45, "PBEsol": -1.45, "RPBE": -1.31}, {"member": "(11-24)[1-100] symmetric tilt boundary", "note": "In r²SCAN, on the faces, the cell without the guest is magnetic, which may be an artefact.", "r²SCAN": -1.57, "PBEsol": -1.68, "RPBE": -1.57}], "agreement": {"margin": 0.05, "all methods": {"on_each_member's_sign": {"agree": 12, "disagree": 0}, "on_each_pair's_order": {"agree": 52, "disagree": 0, "too_close_to_tell": 14}}, "PBEsol against r²SCAN": {"on_each_member's_sign": {"agree": 12, "disagree": 0}, "on_each_pair's_order": {"agree": 54, "disagree": 0, "too_close_to_tell": 12}, "mean_difference": -0.0167, "mean_absolute_difference_as_percent_of_the_mean_size": 2.4, "mean_absolute_difference_in_changes_between_members_as_percent_of_their_mean_size": 19.0}, "RPBE against r²SCAN": {"on_each_member's_sign": {"agree": 12, "disagree": 0}, "on_each_pair's_order": {"agree": 53, "disagree": 0, "too_close_to_tell": 13}, "mean_difference": 0.0992, "mean_absolute_difference_as_percent_of_the_mean_size": 6.9, "mean_absolute_difference_in_changes_between_members_as_percent_of_their_mean_size": 19.1}}}]}